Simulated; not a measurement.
{"material": "Fdd2 Au₂O₃(010) on Cmc2₁ Gd₃GaO₆(110)", "family": "junctions of semiconductors and insulators", "design": {"substrate": "Gd3GaO6", "film": "Au2O3", "fit": 1}, "method": "One abrupt interface between two stoichiometric slabs in vacuum, at 0 K, with the film strained to the substrate. Indices are on the axes of each space group's standard setting. Each crystal was relaxed beforehand in r²SCAN+rVV10 in VASP. The learned potential PET-MAD ranked its faces and endings, and with D3 chose the arrangement, and but for magnetic metals and some other magnets set the film's thinning and inner displacements and each slab's far face, which DFT holds as they are. r²SCAN+rVV10 in our DFT code (PAW, 480 eV, dipole correction) relaxed up to 6 Å on each side of the interface, and the same atoms of each slab alone, for up to three pairs of endings. The values are those of the pair with the highest work of separation less the cost of its two cuts, which is the potential's less what the bare slabs gain in DFT. Band edges are those of the unstrained bulk crystals in HSE06, plus any spin–orbit shift from r²SCAN in VASP, lined up by the atoms' potentials in each slab's middle, and followed to the interface along any field there.", "check_against_measurements": {"summary": "The valence offsets were compared with published measurements on 103 pairs, whatever face was measured, and the conduction offsets on 40, many of them derived from measured gaps. They were 0.91 and 0.93 eV off (root mean square). Half of the valence offsets were within 0.38 eV, but 19 missed by over 1 eV, and the worst by 3.9 eV. Sorted afterwards, those with a face that is said to be made neutral by a partly filled plane, or with a warning of a field, did no better than predicting no change, and those with a gap of over 6 eV were about 1.2 eV off. The work and the dipole are unchecked. About a fifth of the library was added after this comparison: most of its magnets, ordered alloys and semimetals, every crystal of over 24 atoms, and those with Pr, Nd or a noble gas.", "properties": {"valence offset": {"bar": "missed, with a mean error in a change of 0.92 eV, against a bar of 0.35 and 1.76 for predicting no change", "least_change_taken_as_resolved": "0.95 eV"}, "conduction offset": {"bar": "missed, with a mean error in a change of 0.70 eV, against a bar of 0.35 and 1.42 for predicting no change", "least_change_taken_as_resolved": "0.95 eV"}}}, "known_limit": "Where our DFT code holds a lanthanide's 4f shell in the core, it uses pslibrary's PAW files with an added f projector. That projector was set by agreement with VASP, so a repeat in VASP isn't wholly independent. Our DFT code often warns that a k-mesh, which is shifted off Γ, lacks the crystal's symmetry. For 107 bulk crystals with that warning, the HSE06 gaps were within 0.1 eV of VASP's. Its effect on the slabs is untested.", "warnings": ["The 4f electrons of Gd are held in the core, as for a trivalent atom, by pslibrary's PAW files with an added f projector that was set by agreement with VASP.", "Nothing tests how far the two crystals would react in time, or whether this interface could be grown. Other faces, endings or oxygen contents can give very different values."], "caution": "Some of these results are doubtful; see the notes after them.", "substrate": {"formula": "Gd3GaO6", "space_group": "Cmc2_1", "lattice_lengths_A": [8.907, 11.164, 5.448], "face": "(110)", "cells_in_the_ending": 1, "outer_planes_before_relaxing": "O, GdO at 0.4 Å, GaO at 1.2 Å, GdO at 1.9 Å", "on_the_relaxed_bare_face": "each element's outermost atom lies at a depth of 0.0 Å for O, 0.2 Å for Gd and 0.7 Å for Ga", "hse06_gap_eV": 5.33, "r2scan_rvv10_gap_without_spin_orbit_coupling_eV": 4.24, "spin_orbit_coupling_included": true, "bare_ionisation_energy_eV": 6.18, "bare_electron_affinity_eV": 0.85}, "film": {"formula": "Au2O3", "space_group": "Fdd2", "lattice_lengths_A": [10.542, 12.862, 3.847], "face": "(010)", "cells_in_the_ending": 1, "outer_planes_before_relaxing": "O, Au at 0.5 Å, O at 1.1 Å, Au at 1.6 Å", "on_the_relaxed_bare_face": "each element's outermost atom lies at a depth of 0.0 Å for O and 0.5 Å for Au", "note": "The lattice lengths are the unstrained crystal's, and the bare levels the strained film's.", "hse06_gap_eV": 2.5, "r2scan_rvv10_gap_without_spin_orbit_coupling_eV": 1.28, "spin_orbit_coupling_included": true, "bare_ionisation_energy_eV": 7.51, "bare_electron_affinity_eV": 5.0}, "fit": "4 cells of Au₂O₃(010) on 2 of Gd₃GaO₆(110), with [101] along [001], in 77.8 Å² and 260 atoms; the film is strained by −0.6% and −3.5% in the plane and +1.8% along its normal", "values": {"valence_offset_eV": 0.31, "conduction_offset_eV": -2.51, "work_of_separation_J_per_m2": 1.97, "shortest_distance_across_A": 1.98, "interface_dipole_eV": 1.64, "alignment": "straddling (type I), with the lower conduction edge in Au₂O₃ and the higher valence edge in Au₂O₃"}, "standard_errors": {}, "definitions": {"valence_offset_eV": "The film's valence edge less the substrate's.", "conduction_offset_eV": "The film's conduction edge less the substrate's.", "work_of_separation_J_per_m2": "The energy to part the interface into two relaxed slabs, with the film still strained.", "shortest_distance_across_A": "The shortest distance between an atom of the substrate and one of the film.", "interface_dipole_eV": "How far joining raises the film's levels against the substrate's, from where a common vacuum level puts them."}, "search": ["the learned potential PET-MAD, with D3's dispersion, relaxed 32 placings, and has a work of separation of 2.06 J/m² for this one", "Gd₃GaO₆ ends, before relaxing and in one cell of its face, in O, GdO at 0.4 Å, GaO at 1.2 Å, GdO at 1.9 Å", "Au₂O₃ ends, before relaxing and in one cell of its face, in O, Au at 0.5 Å, O at 1.1 Å, Au at 1.6 Å", "the potential has no spin, and was given Y in place of Gd"], "other_endings": [], "bonding": "shortest distance across 1.98 Å (Au–O, the film's atom first); contacts within 1.17 times their covalent radii and 0.7 Å of both atoms' shortest: Au–O 5.1 per nm² at 1.98–2.03 Å, O–Gd 9.0 per nm² at 2.41–2.99 Å", "structure": {"cell_A": [[5.448, 0.0, 0.0], [0.0, 14.281, 0.0], [0.0, 0.0, 56.0]], "symbols": "O Gd O Ga O Gd O O Gd O O Gd O O Gd O Ga O Gd O O Gd O Ga O Gd O O Gd O O Gd O O Gd O Ga O Gd O O Gd O Ga O Gd O O Gd O O Gd O O Gd O Ga O Gd O O Gd O Ga O Gd O O Gd O O Gd O O Gd O Ga O Gd O O Gd O Ga O Gd O O Gd O O Gd O O Gd O Ga O Gd O O Gd O Ga O Gd O O Gd O O Gd O O Gd O Ga O Gd O O Au O Au O O Au O Au O O Au O Au O O Au O Au O O Au O Au O O Au O Au O O Au O Au O O Au O Au O O Au O Au O O Au O Au O O Au O Au O O Au O Au O O Au O Au O O Au O Au O O Au O Au O O Au O Au O O Au O Au O O Au O Au O O Au O Au O O Au O Au O O Au O Au O O Au O Au O O Au O Au O O Au O Au O O Au O Au O O Au O Au O O Au O Au O O Au O Au O", "substrate_atoms": 120, "positions_from_the_learned_potential_A": [[1.18, 6.86, 6.71], [0.46, 4.82, 6.98], [1.3, 2.86, 6.96], [0.49, 1.28, 7.44], [4.15, 1.4, 7.76], [2.95, 6.75, 8.33], [4.21, 4.8, 8.23], [1.55, 5.0, 8.79], [2.77, 3.04, 8.86], [1.46, 1.11, 9.11], [4.15, 6.88, 10.21], [0.01, 4.86, 10.39], [4.22, 2.96, 10.6], [1.49, 3.22, 10.88], [0.26, 1.37, 10.99], [1.31, 6.47, 11.6], [3.14, 6.65, 11.74], [4.1, 5.17, 12.35], [2.97, 3.18, 12.47], [3.89, 0.85, 12.81], [1.17, 1.53, 13.35], [0.24, 6.34, 13.69], [1.37, 4.36, 13.81], [0.41, 2.87, 14.42], [4.04, 3.08, 14.59], [2.97, 1.04, 15.16], [4.21, 6.31, 15.34], [1.48, 6.58, 15.56], [2.72, 4.66, 15.85], [1.37, 2.61, 16.01], [4.1, 1.36, 17.12], [5.44, 6.45, 17.28], [4.21, 4.53, 17.57], [1.48, 4.8, 17.79], [0.24, 2.93, 17.97], [1.32, 0.89, 18.54], [3.14, 1.1, 18.7], [4.1, 6.75, 19.32], [2.97, 4.77, 19.44], [3.89, 2.44, 19.78], [1.17, 3.12, 20.31], [0.24, 0.79, 20.65], [1.37, 5.94, 20.78], [0.45, 4.47, 21.39], [4.07, 4.65, 21.53], [3.0, 2.64, 22.16], [4.24, 0.74, 22.29], [1.53, 1.05, 22.42], [2.87, 6.23, 22.81], [1.46, 4.23, 22.94], [4.29, 2.93, 24.05], [0.09, 0.98, 24.14], [4.46, 6.17, 24.57], [1.72, 6.24, 24.77], [0.45, 4.39, 25.0], [1.55, 2.42, 25.15], [3.29, 2.53, 25.61], [4.44, 1.11, 26.13], [3.25, 6.39, 26.32], [3.75, 4.2, 26.37], [1.18, 14.0, 6.71], [0.46, 11.96, 6.98], [1.3, 10.0, 6.96], [0.49, 8.42, 7.44], [4.15, 8.54, 7.76], [2.95, 13.89, 8.33], [4.21, 11.94, 8.23], [1.55, 12.14, 8.79], [2.77, 10.18, 8.86], [1.46, 8.25, 9.11], [4.15, 14.02, 10.21], [0.01, 12.0, 10.39], [4.22, 10.1, 10.6], [1.49, 10.36, 10.88], [0.26, 8.51, 10.99], [1.31, 13.61, 11.6], [3.14, 13.79, 11.74], [4.1, 12.31, 12.35], [2.97, 10.32, 12.47], [3.89, 8.0, 12.81], [1.17, 8.67, 13.35], [0.24, 13.48, 13.69], [1.37, 11.5, 13.81], [0.41, 10.01, 14.42], [4.04, 10.22, 14.59], [2.97, 8.18, 15.16], [4.21, 13.45, 15.34], [1.48, 13.72, 15.56], [2.72, 11.8, 15.85], [1.37, 9.75, 16.01], [4.1, 8.5, 17.12], [5.44, 13.59, 17.28], [4.21, 11.67, 17.57], [1.48, 11.94, 17.79], [0.24, 10.07, 17.97], [1.32, 8.03, 18.54], [3.14, 8.24, 18.7], [4.1, 13.89, 19.32], [2.97, 11.91, 19.44], [3.89, 9.58, 19.78], [1.17, 10.26, 20.31], [0.24, 7.93, 20.65], [1.37, 13.08, 20.78], [0.36, 11.6, 21.26], [4.01, 11.71, 21.65], [2.86, 9.77, 22.64], [4.32, 8.03, 22.45], [1.58, 8.02, 22.46], [2.69, 13.4, 22.73], [1.34, 11.52, 22.81], [4.16, 9.84, 24.81], [0.28, 8.01, 24.27], [3.98, 13.06, 24.54], [1.34, 13.56, 24.63], [0.16, 11.58, 24.63], [1.57, 9.74, 24.51], [2.69, 9.99, 25.99], [2.13, 8.31, 26.56], [2.65, 13.4, 26.26], [1.45, 11.48, 26.46], [2.61, 1.51, 49.29], [1.99, 14.0, 48.81], [1.23, 12.23, 48.49], [3.61, 2.16, 47.74], [3.23, 13.67, 47.1], [4.62, 2.86, 46.08], [2.33, 12.72, 45.59], [2.68, 1.27, 44.99], [4.87, 13.65, 44.41], [1.56, 11.9, 43.92], [3.6, 13.68, 42.81], [2.82, 11.84, 42.33], [0.64, 13.74, 41.72], [4.38, 0.19, 41.13], [2.57, 1.03, 40.66], [5.3, 1.03, 39.53], [1.65, 0.2, 39.05], [3.36, 13.75, 38.46], [4.18, 1.14, 37.85], [0.88, 13.68, 37.37], [2.92, 1.18, 36.26], [2.14, 13.63, 35.78], [1.32, 11.96, 35.18], [3.69, 1.97, 34.58], [3.25, 13.53, 34.11], [4.61, 2.82, 32.98], [2.35, 12.69, 32.49], [2.68, 1.23, 31.93], [4.9, 13.62, 31.31], [1.62, 11.9, 30.77], [3.74, 13.68, 29.66], [2.93, 11.85, 29.17], [0.71, 13.82, 28.34], [4.39, 0.37, 28.02], [2.57, 1.09, 27.61], [3.98, 12.23, 49.29], [3.35, 10.43, 48.81], [2.59, 8.66, 48.49], [4.97, 12.87, 47.74], [4.59, 10.1, 47.1], [0.54, 13.57, 46.08], [3.69, 9.15, 45.59], [4.04, 11.98, 44.99], [0.78, 10.08, 44.41], [2.92, 8.33, 43.92], [4.97, 10.11, 42.81], [4.18, 8.27, 42.33], [2.0, 10.17, 41.72], [0.29, 10.9, 41.13], [3.93, 11.74, 40.66], [1.21, 11.74, 39.53], [3.01, 10.91, 39.05], [4.73, 10.18, 38.46], [0.1, 11.85, 37.85], [2.24, 10.11, 37.37], [4.29, 11.9, 36.26], [3.5, 10.06, 35.78], [2.68, 8.39, 35.18], [5.06, 12.69, 34.58], [4.62, 9.96, 34.11], [0.53, 13.53, 32.98], [3.69, 9.13, 32.52], [4.06, 11.94, 31.89], [0.79, 10.07, 31.29], [2.87, 8.34, 30.87], [4.97, 10.09, 29.68], [4.03, 8.33, 29.21], [2.06, 10.17, 28.65], [0.35, 10.87, 28.02], [3.97, 11.59, 27.39], [5.34, 8.66, 49.29], [4.72, 6.86, 48.81], [3.95, 5.09, 48.49], [0.88, 9.3, 47.74], [0.51, 6.53, 47.1], [1.9, 10.0, 46.08], [5.05, 5.58, 45.59], [5.4, 8.41, 44.99], [2.14, 6.51, 44.41], [4.29, 4.76, 43.92], [0.88, 6.54, 42.81], [0.1, 4.7, 42.33], [3.37, 6.6, 41.72], [1.65, 7.33, 41.13], [5.3, 8.17, 40.66], [2.57, 8.17, 39.53], [4.37, 7.34, 39.05], [0.64, 6.61, 38.46], [1.46, 8.28, 37.85], [3.61, 6.54, 37.37], [0.2, 8.33, 36.26], [4.86, 6.49, 35.78], [4.05, 4.82, 35.18], [0.97, 9.12, 34.58], [0.53, 6.39, 34.11], [1.89, 9.96, 32.98], [5.04, 5.53, 32.51], [5.4, 8.41, 31.9], [2.09, 6.49, 31.33], [4.26, 4.74, 30.82], [0.7, 6.54, 29.82], [0.05, 4.72, 29.19], [3.07, 6.71, 28.66], [1.31, 7.5, 28.18], [4.97, 8.06, 27.46], [1.25, 5.09, 49.29], [0.63, 3.29, 48.81], [5.31, 1.52, 48.49], [2.24, 5.73, 47.74], [1.87, 2.96, 47.1], [3.26, 6.43, 46.08], [0.97, 2.01, 45.59], [1.32, 4.84, 44.99], [3.51, 2.94, 44.41], [0.2, 1.19, 43.92], [2.24, 2.97, 42.81], [1.46, 1.13, 42.33], [4.73, 3.03, 41.72], [3.01, 3.76, 41.13], [1.21, 4.6, 40.66], [3.93, 4.6, 39.53], [0.29, 3.77, 39.05], [2.0, 3.04, 38.46], [2.82, 4.71, 37.85], [4.97, 2.97, 37.37], [1.56, 4.76, 36.26], [0.78, 2.92, 35.78], [5.41, 1.25, 35.18], [2.33, 5.54, 34.58], [1.89, 2.82, 34.11], [3.25, 6.39, 32.98], [0.96, 1.96, 32.51], [1.31, 4.8, 31.93], [3.49, 2.91, 31.34], [0.2, 1.16, 30.82], [2.15, 2.99, 29.82], [1.45, 1.16, 29.22], [4.66, 3.01, 28.68], [2.93, 3.75, 28.14], [1.2, 4.66, 27.49]], "relaxed_positions_A": [[1.18, 6.86, 6.71], [0.46, 4.82, 6.98], [1.3, 2.86, 6.96], [0.49, 1.28, 7.44], [4.15, 1.4, 7.76], [2.95, 6.75, 8.33], [4.21, 4.8, 8.23], [1.55, 5.0, 8.79], [2.77, 3.04, 8.86], [1.46, 1.11, 9.11], [4.15, 6.88, 10.21], [0.01, 4.86, 10.39], [4.22, 2.96, 10.6], [1.49, 3.22, 10.88], [0.26, 1.37, 10.99], [1.31, 6.47, 11.6], [3.14, 6.65, 11.74], [4.1, 5.17, 12.35], [2.97, 3.18, 12.47], [3.89, 0.85, 12.81], [1.17, 1.53, 13.35], [0.24, 6.34, 13.69], [1.37, 4.36, 13.81], [0.41, 2.87, 14.42], [4.04, 3.08, 14.59], [2.97, 1.04, 15.16], [4.21, 6.31, 15.34], [1.48, 6.58, 15.56], [2.72, 4.66, 15.85], [1.37, 2.61, 16.01], [4.1, 1.36, 17.12], [5.44, 6.45, 17.28], [4.21, 4.53, 17.57], [1.48, 4.8, 17.79], [0.24, 2.93, 17.97], [1.32, 0.89, 18.54], [3.14, 1.1, 18.7], [4.1, 6.75, 19.32], [2.97, 4.77, 19.44], [3.89, 2.44, 19.78], [1.17, 3.12, 20.31], [0.24, 0.79, 20.65], [1.37, 5.94, 20.78], [0.47, 4.47, 21.41], [4.1, 4.66, 21.58], [3.01, 2.64, 22.18], [4.23, 0.73, 22.33], [1.51, 1.03, 22.47], [2.92, 6.22, 22.87], [1.45, 4.23, 22.98], [4.29, 2.92, 24.13], [0.06, 0.9, 24.22], [4.51, 6.18, 24.64], [1.77, 6.24, 24.85], [0.49, 4.37, 25.06], [1.57, 2.37, 25.23], [3.3, 2.53, 25.69], [4.47, 1.15, 26.27], [3.3, 6.43, 26.42], [3.69, 4.2, 26.47], [1.18, 14.0, 6.71], [0.46, 11.96, 6.98], [1.3, 10.0, 6.96], [0.49, 8.42, 7.44], [4.15, 8.54, 7.76], [2.95, 13.89, 8.33], [4.21, 11.94, 8.23], [1.55, 12.14, 8.79], [2.77, 10.18, 8.86], [1.46, 8.25, 9.11], [4.15, 14.02, 10.21], [0.01, 12.0, 10.39], [4.22, 10.1, 10.6], [1.49, 10.36, 10.88], [0.26, 8.51, 10.99], [1.31, 13.61, 11.6], [3.14, 13.79, 11.74], [4.1, 12.31, 12.35], [2.97, 10.32, 12.47], [3.89, 8.0, 12.81], [1.17, 8.67, 13.35], [0.24, 13.48, 13.69], [1.37, 11.5, 13.81], [0.41, 10.01, 14.42], [4.04, 10.22, 14.59], [2.97, 8.18, 15.16], [4.21, 13.45, 15.34], [1.48, 13.72, 15.56], [2.72, 11.8, 15.85], [1.37, 9.75, 16.01], [4.1, 8.5, 17.12], [5.44, 13.59, 17.28], [4.21, 11.67, 17.57], [1.48, 11.94, 17.79], [0.24, 10.07, 17.97], [1.32, 8.03, 18.54], [3.14, 8.24, 18.7], [4.1, 13.89, 19.32], [2.97, 11.91, 19.44], [3.89, 9.58, 19.78], [1.17, 10.26, 20.31], [0.24, 7.93, 20.65], [1.37, 13.08, 20.78], [0.34, 11.62, 21.25], [4.0, 11.73, 21.65], [2.81, 9.77, 22.38], [4.32, 8.09, 22.52], [1.56, 7.98, 22.46], [2.7, 13.4, 22.78], [1.27, 11.51, 22.82], [4.37, 9.76, 25.21], [0.35, 8.04, 24.35], [4.07, 13.13, 24.62], [1.41, 13.51, 24.71], [0.22, 11.55, 24.72], [1.79, 9.77, 24.45], [2.73, 9.92, 26.04], [1.99, 8.31, 26.61], [2.72, 13.4, 26.37], [1.55, 11.42, 26.55], [2.64, 1.54, 49.4], [2.01, 14.03, 48.92], [1.25, 12.26, 48.6], [3.63, 2.19, 47.85], [3.25, 13.7, 47.21], [4.65, 2.89, 46.19], [2.35, 12.75, 45.7], [2.7, 1.3, 45.1], [4.89, 13.68, 44.52], [1.58, 11.93, 44.03], [3.63, 13.71, 42.92], [2.84, 11.87, 42.44], [0.66, 13.77, 41.83], [4.4, 0.22, 41.24], [2.59, 1.06, 40.77], [5.32, 1.06, 39.64], [1.67, 0.23, 39.16], [3.39, 13.78, 38.57], [4.2, 1.17, 37.96], [0.9, 13.71, 37.48], [2.94, 1.21, 36.37], [2.16, 13.66, 35.89], [1.34, 11.99, 35.29], [3.72, 2.0, 34.69], [3.28, 13.56, 34.22], [4.64, 2.85, 33.09], [2.36, 12.72, 32.6], [2.7, 1.27, 32.05], [4.92, 13.66, 31.43], [1.66, 11.92, 30.89], [3.75, 13.73, 29.82], [2.99, 11.89, 29.31], [0.7, 13.87, 28.5], [4.38, 0.44, 28.17], [2.57, 1.12, 27.73], [4.0, 12.26, 49.4], [3.38, 10.46, 48.92], [2.61, 8.69, 48.6], [4.99, 12.9, 47.85], [4.62, 10.13, 47.21], [0.56, 13.6, 46.19], [3.71, 9.18, 45.7], [4.06, 12.01, 45.1], [0.8, 10.11, 44.52], [2.95, 8.36, 44.03], [4.99, 10.14, 42.92], [4.2, 8.3, 42.44], [2.02, 10.2, 41.83], [0.31, 10.93, 41.24], [3.96, 11.77, 40.77], [1.23, 11.77, 39.64], [3.03, 10.94, 39.16], [4.75, 10.21, 38.57], [0.12, 11.88, 37.96], [2.26, 10.14, 37.48], [4.31, 11.92, 36.37], [3.52, 10.09, 35.89], [2.71, 8.42, 35.29], [5.08, 12.71, 34.69], [4.64, 9.99, 34.22], [0.55, 13.56, 33.09], [3.7, 9.16, 32.63], [4.08, 11.99, 32.01], [0.81, 10.11, 31.4], [2.88, 8.38, 31.0], [5.0, 10.13, 29.8], [4.04, 8.37, 29.34], [2.15, 10.2, 28.77], [0.42, 10.89, 28.16], [4.09, 11.73, 27.59], [5.36, 8.68, 49.4], [4.74, 6.89, 48.92], [3.97, 5.12, 48.6], [0.9, 9.33, 47.85], [0.53, 6.56, 47.21], [1.92, 10.03, 46.19], [5.08, 5.61, 45.7], [5.43, 8.44, 45.1], [2.17, 6.54, 44.52], [4.31, 4.79, 44.03], [0.9, 6.57, 42.92], [0.12, 4.73, 42.44], [3.39, 6.63, 41.83], [1.67, 7.36, 41.24], [5.32, 8.2, 40.77], [2.59, 8.2, 39.64], [4.4, 7.37, 39.16], [0.66, 6.64, 38.57], [1.48, 8.31, 37.96], [3.63, 6.57, 37.48], [0.22, 8.35, 36.37], [4.89, 6.52, 35.89], [4.07, 4.85, 35.29], [0.99, 9.14, 34.69], [0.55, 6.41, 34.22], [1.91, 9.99, 33.09], [5.06, 5.56, 32.62], [5.42, 8.46, 32.02], [2.11, 6.53, 31.45], [4.28, 4.76, 30.95], [0.72, 6.57, 29.95], [0.06, 4.75, 29.32], [3.06, 6.77, 28.79], [1.29, 7.52, 28.29], [4.96, 8.1, 27.61], [1.27, 5.11, 49.4], [0.65, 3.32, 48.92], [5.34, 1.55, 48.6], [2.27, 5.76, 47.85], [1.89, 2.99, 47.21], [3.28, 6.46, 46.19], [0.99, 2.04, 45.7], [1.34, 4.87, 45.1], [3.53, 2.97, 44.52], [0.22, 1.22, 44.03], [2.26, 3.0, 42.92], [1.48, 1.16, 42.44], [4.75, 3.06, 41.83], [3.03, 3.79, 41.24], [1.23, 4.63, 40.77], [3.95, 4.63, 39.64], [0.31, 3.8, 39.16], [2.02, 3.07, 38.57], [2.84, 4.74, 37.96], [4.99, 3.0, 37.48], [1.58, 4.78, 36.37], [0.8, 2.95, 35.89], [5.43, 1.28, 35.29], [2.35, 5.57, 34.69], [1.91, 2.84, 34.22], [3.27, 6.42, 33.09], [0.98, 1.99, 32.63], [1.32, 4.85, 32.04], [3.5, 2.95, 31.46], [0.22, 1.19, 30.95], [2.17, 3.02, 29.95], [1.47, 1.19, 29.35], [4.67, 3.06, 28.78], [2.92, 3.79, 28.26], [1.2, 4.68, 27.63]], "largest_force_eV_per_A": 0.062}, "notes_on_the_results": {"warnings": ["Alone, the slab of Au₂O₃ has states deep in its gap, as a face that isn't fully reconstructed does. Its bare levels, the dipole and the work may therefore be far from a real surface's, and so may the line-up where the crystals hardly bond.", "The joined cell has rearranged, moving an atom of O in Gd₃GaO₆ by 2.4 Å, and another search could end elsewhere."]}, "run_times": ["structure search with the learned potential PET-MAD and D3 (260 atoms): 664 s on 16 vCPUs (AMD EPYC).", "r²SCAN+rVV10 potentials and edges of a bulk crystal in our DFT code (20 atoms): 8 s on 16 vCPUs (AMD EPYC).", "HSE06 band edges of a bulk crystal in our DFT code (20 atoms): 67 s on 60 vCPUs (AMD EPYC).", "r²SCAN+rVV10 potentials and edges of a bulk crystal in our DFT code (10 atoms): 10 s on 16 vCPUs (AMD EPYC).", "HSE06 band edges of a bulk crystal in our DFT code (10 atoms): 13 s on 16 vCPUs (AMD EPYC).", "r²SCAN+rVV10 relaxation of a slab in our DFT code, 4 runs (120 to 260 atoms): 946 to 21,020 s each on 16 vCPUs (Intel Xeon).", "r²SCAN+rVV10 single point of a slab in our DFT code, 2 runs (120 to 260 atoms): 298 to 6,729 s each on 16 vCPUs (Intel Xeon).", "r²SCAN+rVV10 relaxation of a slab in our DFT code (140 atoms): 323 s on 16 vCPUs (Intel Xeon).", "r²SCAN+rVV10 single point of a slab in our DFT code (140 atoms): 132 s on 16 vCPUs (Intel Xeon)."]}